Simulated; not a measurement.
{"formula": "Ca5Ta4O15", "space_group": "P-3c1", "property": "phonon spectrum", "method": {"name": "harmonic phonons by finite displacements in r²SCAN", "program": "The DFT code for the forces and phonopy 4.13 for the interpolation, with our own scripts for the force constants and sums", "known_error": "In our tests of r²SCAN on insulators without moments, the highest optical frequency at Γ, without any longitudinal shift, was typically 1.3% from the measured one (91 crystals) and the entropy at 298 K 1.2% (62), with nine in ten within about 6 and 4%, but one soft polar mode was 30% too low."}, "notes": ["The force constants are from frozen waves at 4 distinct wavevectors, on a superlattice that is at least 11 Å across.", "The LO–TO splitting is from Born charges and ε∞ found by perturbation theory with r²SCAN.", "The sums over the modes are given whether or not the crystal survives to each temperature, and leave out anharmonicity and thermal expansion.", "An instability between the calculated wavevectors could be missed, as could a weak one to a uniform strain.", "The Debye temperature is that of a Debye spectrum with the same mean frequency, and can lie far from the usual one, which rests on the sound waves.", "The dispersion's lines are in the reciprocal axes of the conventional cell, and run from Γ up to the wave that doubles the primitive cell. A point with * is interpolated, which is least sure for the lowest branches, and can make a real mode imaginary. At ζ = 0 the longitudinal modes have their shift for that direction. Only the lowest and the highest modes are listed, and … stands for the rest.", "The values leave out spin–orbit coupling.", "The remaining notes are on the crystal's structure and ground state.", "In a wide-gap oxide of Ti, V, Nb, Ta, Mo or W, the gap in r²SCAN is typically 0 to 15% below the measured edge of absorption, by our tests."], "caution": "The crystal's structure or ground state is in some doubt; see the notes after the results.", "values": {"has_imaginary_modes": false, "highest_frequency_cm-1": 881, "optical_frequencies_at_gamma_cm-1": [45, 45, 60, 60, 66, 88, 88, 88, 88, 97, 99, 101, 106, 106, 124, 126, 126, 132, 141, 146, 146, 147, 148, 153, 153, 157, 157, 171, 177, 177, 178, 185, 185, 196, 209, 210, 210, 214, 214, 215, 215, 220, 220, 221, 221, 226, 234, 234, 243, 243, 248, 248, 251, 251, 257, 259, 259, 260, 260, 263, 263, 269, 269, 272, 272, 274, 274, 276, 276, 279, 282, 282, 282, 283, 301, 309, 311, 311, 315, 315, 317, 321, 326, 340, 354, 354, 358, 360, 365, 365, 385, 388, 388, 400, 400, 423, 425, 427, 427, 430, 430, 431, 432, 432, 445, 446, 458, 468, 468, 469, 469, 583, 583, 584, 584, 590, 590, 590, 590, 598, 605, 605, 605, 605, 653, 653, 653, 653, 653, 653, 653, 653, 767, 791, 794, 825, 825, 848, 848, 881, 881], "frequencies_at_zone_boundary_cm-1": {"A": [26, 26, 26, 26, 40, 40, 75, 75, 75, 75, 98, 98, 98, 98, 101, 101, 114, 114, 136, 136, 136, 136, 141, 141, 147, 147, 156, 156, 156, 156, 174, 174, 181, 181, 181, 181, 203, 203, 212, 212, 212, 212, 218, 218, 218, 218, 224, 224, 238, 238, 238, 238, 250, 250, 250, 250, 257, 257, 259, 259, 259, 259, 266, 266, 266, 266, 272, 272, 272, 272, 280, 280, 280, 280, 283, 283, 302, 302, 313, 313, 313, 313, 314, 314, 332, 332, 359, 359, 359, 359, 359, 359, 385, 385, 395, 395, 395, 395, 426, 426, 430, 430, 430, 430, 430, 430, 445, 445, 458, 458, 469, 469, 469, 469, 583, 583, 583, 583, 590, 590, 590, 590, 605, 605, 605, 605, 653, 653, 653, 653, 653, 653, 653, 653, 768, 768, 792, 792, 826, 826, 848, 848, 881, 881], "M": [71, 77, 81, 86, 88, 88, 93, 94, 99, 103, 103, 103, 105, 107, 110, 113, 114, 118, 120, 126, 132, 138, 139, 140, 140, 141, 146, 146, 148, 156, 157, 158, 166, 170, 170, 170, 184, 187, 190, 193, 193, 200, 201, 206, 209, 218, 222, 226, 230, 232, 232, 234, 242, 244, 245, 246, 248, 256, 263, 265, 266, 268, 270, 272, 274, 287, 291, 293, 294, 294, 297, 298, 306, 308, 308, 309, 315, 315, 317, 323, 323, 326, 330, 339, 341, 347, 355, 357, 365, 368, 369, 369, 387, 390, 393, 393, 399, 402, 406, 406, 409, 412, 412, 413, 427, 429, 432, 436, 467, 468, 481, 482, 499, 500, 526, 527, 538, 541, 570, 571, 586, 588, 604, 604, 605, 608, 618, 622, 660, 661, 665, 665, 709, 710, 763, 763, 825, 825, 835, 837, 842, 844, 856, 856], "L": [73, 73, 85, 85, 90, 90, 92, 92, 100, 100, 104, 104, 107, 107, 110, 110, 117, 117, 121, 121, 136, 136, 139, 139, 142, 142, 146, 146, 151, 151, 157, 157, 167, 167, 170, 170, 184, 184, 192, 192, 195, 195, 207, 207, 213, 213, 225, 225, 229, 229, 235, 235, 238, 238, 247, 247, 255, 255, 260, 260, 267, 267, 269, 269, 286, 286, 292, 292, 294, 294, 299, 299, 302, 302, 311, 311, 315, 315, 319, 319, 324, 324, 335, 335, 345, 345, 357, 357, 366, 366, 370, 370, 388, 388, 393, 393, 400, 400, 406, 406, 409, 409, 414, 414, 428, 428, 434, 434, 467, 467, 482, 482, 499, 499, 527, 527, 539, 539, 570, 570, 587, 587, 603, 603, 607, 607, 621, 621, 660, 660, 665, 665, 710, 710, 763, 763, 825, 825, 836, 836, 843, 843, 856, 856]}, "dispersion_cm-1": {"(ζ, 0, 0)": {"ζ = 0": [0, 0, 0, 45, 45, 60, 61, 66, 88, 88, 88, 97, 99, 101, 102, 106, 106, 124, 126, 126, "…", 825, 848, 848, 881, 881], "ζ = 1/4*": [61, 63, 68, 71, 73, 79, 91, 91, 94, 95, 101, 103, 107, 109, 112, 115, "…", 829, 847, 848, 874, 875], "ζ = 1/2": [71, 77, 81, 86, 88, 88, 93, 94, 99, 103, 103, 103, 105, 107, 110, "…", 837, 842, 844, 856, 856]}, "(ζ, ζ, 0)": {"ζ = 0": [0, 0, 0, 45, 45, 60, 61, 66, 88, 88, 88, 97, 99, 101, 102, 106, 106, 124, 126, 126, "…", 825, 848, 848, 881, 881], "ζ = 1/3*": [78, 79, 89, 89, 94, 94, 100, 104, 104, 105, 106, 109, 111, 111, 114, 118, 119, 119, 121, 126, 126, "…", 836, 836, 839, 839, 844, 844, 844, 844], "ζ = 1/2": [71, 77, 81, 86, 88, 88, 93, 94, 99, 103, 103, 103, 105, 107, 110, "…", 837, 842, 844, 856, 856]}, "(0, 0, ζ)": {"ζ = 0": [0, 0, 0, 45, 45, 60, 60, 66, 88, 88, 88, 88, 97, 101, 101, 106, 106, 124, 126, 126, 141, 142, 146, 146, "…", 826, 848, 848, 881, 881], "ζ = 1/4*": [13, 13, 21, 38, 38, 58, 66, 66, 82, 82, 93, 93, 100, 101, 103, 103, 104, 122, 129, 129, 141, 142, "…", 826, 848, 848, 881, 881], "ζ = 1/2": [26, 26, 26, 26, 40, 40, 75, 75, 75, 75, 98, 98, 98, 98, 101, 101, 114, 114, 136, 136, 136, 136, 141, 141, 147, 147, 156, 156, 156, 156, 174, 174, 181, 181, 181, 181, 203, 203, 212, 212, 212, 212, 218, 218, 218, 218, "…", 768, 768, 792, 792, 826, 826, 848, 848, 881, 881]}}, "density_of_states": {"bin_width_cm-1": 50, "percent_of_modes": [0, 7, 12, 9, 10, 12, 9, 8, 7, 4, 2, 4, 3, 3, 1, 1, 4, 1]}, "mean_frequency_cm-1": 345, "mean_frequency_by_element_cm-1": {"Ca": 210, "Ta": 184, "O": 434}, "debye_temperature_of_the_mean_frequency_K": 662, "widest_gap_cm-1": 24, "branch_groups": [{"branches": 114, "range_cm-1": [0, 502], "kinetic_energy_percent": {"O": 54, "Ca": 26, "Ta": 20}}, {"branches": 30, "range_cm-1": [526, 881], "kinetic_energy_percent": {"O": 96}}], "zero_point_energy_meV_per_atom": 64.2, "vibrational_free_energy_meV_per_atom": {"50 K": 64, "100 K": 63, "200 K": 53, "298 K": 36, "600 K": -53, "1000 K": -227}, "vibrational_entropy_J_per_K_mol_atoms": {"50 K": 1.2, "100 K": 4.9, "200 K": 13.2, "298 K": 20.3, "600 K": 35.4, "1000 K": 47.5}, "isochoric_heat_capacity_J_per_K_mol_atoms": {"50 K": 2.9, "100 K": 8.4, "200 K": 15.7, "298 K": 19.4, "600 K": 23.2, "1000 K": 24.3}, "isochoric_specific_heat_at_298_K_J_per_g_K": 0.4, "mean_on_site_force_constant_N_per_m": {"Ca": 122, "Ta": 544, "O": 216}, "rms_displacement_along_one_axis_at_298_K_Å": {"Ca": 0.088, "Ta": 0.054, "O": 0.084}, "rms_displacement_along_one_axis_at_0_K_Å": {"Ca": 0.049, "Ta": 0.026, "O": 0.057}, "rms_displacement_by_axis_at_298_K_Å": {"Ca": {"c": 0.105, "perpendicular to c": 0.077}, "Ta": {"c": 0.055, "perpendicular to c": 0.054}, "O": {"c": 0.09, "perpendicular to c": 0.081}}}, "structure": {"cell": {"a": 5.506, "c": 22.698}, "sites": [["Ca", "2a", 0, 0, 0.25], ["Ca", "4d", "1/3", "2/3", 0.0194], ["Ca", "4d", "1/3", "2/3", 0.3671], ["Ta", "4c", 0, 0, 0.0927], ["Ta", "4d", "1/3", "2/3", 0.198], ["O", "6f", 0.4251, 0, 0.25], ["O", "12g", 0.0657, 0.3339, 0.444], ["O", "12g", 0.0823, 0.3248, 0.6549]], "relaxed_in": "r²SCAN", "starting_structure": "a guess, made by putting other elements into another crystal's structure, and relaxing or resizing it with learned potentials"}, "ground_state": {"method": "r²SCAN", "program": "dft", "energy_above_hull_meV_per_atom": 3, "magnetic_order": "none"}, "notes_on_the_results": {"notes": ["The optical frequencies at Γ are without the shift of the longitudinal modes, which takes none above the highest.", "The zone's boundary is listed only where a wave doubles the cell. The softest mode there has 62% of its kinetic energy on Ta, 21% on O and 16% on Ca, and moves the atoms mostly perpendicular to c.", "The remaining notes are on the crystal's structure and ground state.", "Learned potentials relaxed some other structures of this formula and put them higher, and DFT didn't calculate them, so one may still be lower."]}, "run_times": {"this_property": ["r²SCAN single point (48 atoms, 32 k-points): 35 s on 4 vCPUs (AMD EPYC).", "r²SCAN single point, 112 runs: from 27 s (48 atoms, 32 k-points) to 2.4 min (96 atoms, 16 k-points) on 16 vCPUs, summing to 1.7 h.", "r²SCAN DFPT permittivity and Born charges with their ground state (48 atoms, 16 k-points, further k-points of its own for the field's response): 59 s on 16 vCPUs (AMD EPYC).", "phonopy, phonon spectrum and thermal properties from given force constants (48 atoms): 13 s on 4 vCPUs (AMD EPYC).", "phonopy, phonon density of states from given force constants (48 atoms): 6 s on 4 vCPUs (AMD EPYC).", "phonopy, phonon dispersion from given force constants (48 atoms): 3 s on 4 vCPUs (AMD EPYC).", "Together these used 27 vCPU-hours."]}}